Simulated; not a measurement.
{"formula": "Nb3O5", "space_group": "Cc", "property": "effective masses", "method": {"name": "r²SCAN without spin–orbit coupling or phonons, as the bare bands' conductivity masses, averaged over each edge's carriers at 300 K", "program": "The DFT code and BoltzTraP2 26.3.1", "known_error": "We have no test on magnets or on bands as narrow as its holes', whose masses depend strongly on the functional, and whose real carriers often hop as small polarons."}, "notes": ["A carrier's mass is the harmonic mean over directions.", "The distance to the next band is the least at one k-point, among the states within 0.1 eV of the edge.", "The moments are held in their order, which a real crystal may have lost at 300 K. Another order, even of nearly the same energy, can halve or double a heavy mass.", "The remaining notes are on the crystal's structure and ground state.", "r²SCAN can choose the wrong magnetic order, or give one to a crystal that really has none."], "caution": "Some of these results are doubtful; see the notes after them.", "values": {"electron_mass_mₑ": 2.0, "electron_masses_by_direction_mₑ": {"along c": 0.87, "along b": 4.9, "normal to the bc plane": 6.6}, "electron_density_of_states_mass_mₑ": 3.3, "effective_density_of_conduction_states_at_300_K_per_cm3": 1.5e+20, "distance_to_the_next_conduction_band_of_its_spin_eV": 0.12, "hole_mass_mₑ": 4.0, "hole_masses_by_direction_mₑ": {"at 2° from c": 3.2, "along b": 3.6, "at 2° from the normal to the bc plane": 6.5}, "hole_density_of_states_mass_mₑ": 5.9, "effective_density_of_valence_states_at_300_K_per_cm3": 3.6e+20, "distance_to_the_next_valence_band_of_its_spin_eV": 0.0}, "structure": {"cell": {"a": 10.638, "b": 5.107, "c": 7.794, "beta": 116.32}, "sites": [["Nb", "4a", 0, 0.0205, 0], ["Nb", "4a", 0.1033, 0.4645, 0.1779], ["Nb", "4a", 0.2176, 0.0091, 0.3718], ["O", "4a", 0.0056, 0.1523, 0.2572], ["O", "4a", 0.1104, 0.3185, 0.9321], ["O", "4a", 0.1991, 0.1718, 0.6224], ["O", "4a", 0.3054, 0.3452, 0.3462], ["O", "4a", 0.4191, 0.1577, 0.0308]], "relaxed_in": "r²SCAN", "starting_structure": "a guess, made by putting other elements into another crystal's structure, and relaxing or resizing it with learned potentials"}, "ground_state": {"method": "r²SCAN", "program": "dft", "energy_above_hull_meV_per_atom": 116, "magnetic_order": "antiferromagnetic"}, "notes_on_the_results": {"notes": ["The gap of these bands, 0.19 eV, is well under HSE06's, 0.74, but HSE06 can overstate the gaps of such compounds, so either may be the nearer.", "The real crystal may be a metal, without these band edges.", "The magnetic cell is twice as large as the crystal's primitive cell. That folds the bands, so the next band can be the same one, brought from another wavevector.", "The remaining notes are on the crystal's structure and ground state.", "Another structure of this formula, one built by analogy in space group P2_1/c, lies 30 meV per atom below the crystal.", "In r²SCAN, a gap as narrow as this crystal's is often half the real one, or less."]}, "run_times": {"this_property": ["r²SCAN single point with band energies, 7 runs (32 atoms, 96 k-points, spin-polarised): from 32 s (bands at 1 k-point) to 2.9 min (bands at 320 k-points) on 16 vCPUs (AMD EPYC), summing to 12 min.", "BoltzTraP2, band interpolation and Boltzmann transport (32 atoms, 18 bands, 576 irreducible k-points): 34 s on 4 vCPUs (AMD EPYC).", "Together these used 3.3 vCPU-hours."]}}